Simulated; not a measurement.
{"property": "migration barrier, by several methods", "host": "AlAs", "host_structure": "zinc-blende", "defect": "interstitial Ge", "charge": 2, "unpaired_electrons": 0, "definition": "The highest point of the lowest path that was found on which the guest can travel without end in at least one direction, counted from the defect's lowest form (a form is a relaxed local minimum), at a fixed charge and spin. As for diffusion in equilibrium, the path needn't pass through that form, though a guest that starts there has to get out of it first. The guest may take a host atom's site while that atom stays beside it (within 3.3 Å for the lowest form, unless the path has a lower one, and about 4.7 Å on the way, or 0.3 Å more in the larger cell). It leaves out the energy to form the defect, and any trapping at others. That path is r²SCAN's, for travel in all three dimensions. A rough first look in r²SCAN tried the charges +4, +2 and 0. This one was taken as the lowest of those over part of the gap. It needn't be the stable one at a given Fermi level.", "in_every_method": "The structures are r²SCAN's, in fixed supercells on the host's r²SCAN lattice, and the other methods' values are at those. A method shares the doubts of those that it builds on. There is no zero-point, thermal or spin–orbit term, and the two functionals have no added dispersion term. The values are for supercells with no spin polarisation, and a state with opposite moments on two parts of the defect can be lower. A charged cell has a uniform background, and no correction, which would nearly cancel in a barrier.", "check_against_measurements": "The measured barriers were of guests and vacancies, mostly in silicon, all under 2.1 eV, and none of a halogen. RPA+ and CCSD(T) came no nearer than r²SCAN. The search can miss a lower form or path, which no later method would mend, and a measured barrier can include trapping or be along a harder direction.", "methods": [{"method": "r²SCAN", "program": "dft", "how": "Plane-wave PAW DFT, on the host's r²SCAN lattice, with the supercell fixed and all atoms free. Forms were relaxed from many starts and joined by climbing-image elastic bands, in r²SCAN at 420 eV, in 64 sites with 2×2×2 k-points. The search then went on from its low forms and hops in 216 sites with one mean-value k-point. In all it took 85 relaxations and 63 bands in r²SCAN. r²SCAN's barrier is from single points on the deciding structures, at 520 eV with 2×2×2 k-points. Those runs were made earlier, and aren't among the times below.", "known_error": "It missed 20 measured barriers in covalent semiconductors by 0.11 eV on average (at worst 0.75 too low).", "barrier_eV": 1.6}, {"method": "HSE06", "program": "dft", "how": "r²SCAN's value, plus the change from r²SCAN to HSE06 in self-consistent single points, in 64 sites at 520 eV with 2×2×2 k-points.", "known_error": "It missed 20 measured barriers in covalent semiconductors by 0.14 eV on average (at worst 0.76 too low).", "barrier_eV": 1.66}, {"method": "RPA+ on r²SCAN's orbitals", "program": "dft", "how": "r²SCAN's value, plus the change from r²SCAN to exact exchange with random-phase correlation and a local short-range correction, evaluated once on r²SCAN's orbitals. That is for the whole cell of 64 sites at 500 eV, without the cores' correlation, at the one k-point (½, ½, 0).", "known_error": "It missed 19 measured barriers in covalent semiconductors by 0.11 eV on average (at worst 0.78 too low). Another k-point moved its change by up to 0.24 eV in a test with a small gap, and by 0.03 or less in four others.", "barrier_eV": 1.59, "each_run_with_its_scf": ["41.1 minutes on 32 vCPUs, with 19 GiB", "28.1 minutes on 32 vCPUs, with 19 GiB"]}, {"method": "RPA+ on HSE06's orbitals", "program": "dft", "how": "HSE06's value, plus the change from HSE06 to exact exchange with random-phase correlation and a local short-range correction, evaluated once on HSE06's orbitals. That is for the whole cell of 64 sites at 500 eV, without the cores' correlation, at the one k-point (½, ½, 0).", "known_error": "It missed 20 measured barriers in covalent semiconductors by 0.11 eV on average (at worst 0.77 too low). Other k-points moved its change by up to 0.05 eV in five hops in Si and Ge.", "barrier_eV": 1.58, "each_run_with_its_scf": ["64.2 minutes on 32 vCPUs, with 25 GiB", "26.8 minutes on 32 vCPUs, with 25 GiB"]}, {"method": "CCSD(T) embedded in RPA+", "program": "dft", "how": "The value in RPA+ on HSE06's orbitals, plus the change when coupled cluster with singles, doubles and perturbative triples replaces it for a region around the defect, in the same cell and at the same k-point. It keeps about 8 to 11 virtual natural orbitals for each occupied one, with an MP2 correction for more. The rest of the crystal stays in RPA+.", "known_error": "It missed 20 measured barriers in covalent semiconductors by 0.11 eV on average (at worst 0.73 too low). A larger region or more virtual orbitals moved it by up to 0.03 eV in five simple closed-shell hops.", "why_null": "It wasn't run, since a region of whole shells, with all the nearest neighbours of the atoms that change, would have over about 48 occupied orbitals, the limit that was set for these machines' memory.", "barrier_eV": null}], "structures": {"about": "r²SCAN's places in the smaller cell, in Å, of the atoms near the change, at the minimum and then at the saddle, where like atoms are paired by nearness. The saddle needn't lie beside the minimum, so the arrows needn't show a single hop, and an atom's periodic image may be nearer to the guest than the place that is shown.", "unit_cell_ang": [[5.678, 0.0, 0.0], [0.0, 5.678, 0.0], [0.0, 0.0, 5.678]], "supercell_ang": [[0.0, -11.356, 0.0], [-11.356, 0.0, 0.0], [0.0, 0.0, -11.356]], "atoms": ["Ge 0.00 0.00 0.00 → 0.82 -0.83 -0.83", "As 2.84 0.01 0.00 → 2.99 0.10 0.09", "As -0.02 0.01 -2.86 → -0.10 0.09 -3.01", "As -0.02 -2.85 0.00 → -0.10 -3.00 0.09", "Al -1.56 -1.52 -1.53 → -1.64 -1.49 -1.50", "Al 1.51 1.55 -1.54 → 1.48 1.64 -1.50", "Al 1.52 -1.53 1.54 → 1.48 -1.49 1.63", "Al -1.55 1.54 1.53 → -1.42 1.41 1.40", "As -0.02 0.01 2.86 → -0.01 0.01 2.84", "As -0.02 2.87 0.00 → -0.01 2.86 -0.01", "As -2.88 0.01 0.00 → -2.86 0.00 -0.01"]}, "run_times": ["r²SCAN single point, in the DFT code, 2 runs (65 atoms): 14 to 15 s each on 16 vCPUs (AMD EPYC).", "HSE06 single point, in the DFT code, 2 runs (65 atoms): 103 to 138 s each on 16 vCPUs (AMD EPYC).", "RPA+ single point on r²SCAN's orbitals, in the DFT code, 2 runs (65 atoms): 1,687 to 2,466 s each on 32 vCPUs (Intel Xeon).", "RPA+ single point on HSE06's orbitals, in the DFT code, 2 runs (65 atoms): 1,608 to 3,850 s each on 32 vCPUs (Intel Xeon)."]}